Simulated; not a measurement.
{"formula": "Ra2EuWO6", "space_group": "Fm-3m", "property": "magnetic ground state among collinear orders", "method": {"name": "r²SCAN", "program": "dft", "known_error": "On compounds whose moments are Eu's in our tests, it told rightly whether a magnet has a net moment or is an antiferromagnet in 40 of 65, gave a net moment to 25 of the 51 antiferromagnets, and gave moments to all 6 that have no magnetic order."}, "notes": ["The moments are spins alone, and a site's is that within a sphere whose radius is about 0.4 of its atom's shortest bond.", "The values with spin–orbit coupling rest on a further run, with no atom moved and the spins started along c. All the others leave it out.", "The polarisation is averaged over about 0.1 eV.", "Nearly all the compounds of Ra from which the hull is built are copies of like elements' compounds, so a missing competing phase is likelier than usual.", "r²SCAN can make the volume of a compound of divalent Eu 5% too small.", "r²SCAN can choose the wrong magnetic order in a metal."], "caution": "Some of these results are doubtful; see the notes after them.", "values": {"magnetic_order": "ferromagnetic", "kind_of_order_is_decided_in_this_method": true, "net_moment_μB_per_formula_unit": 7.0, "magnetisation_T": 0.51, "site_moments_μB": {"Eu": 6.45, "W": 0.14}, "spin_polarisation_at_fermi_level_percent": 99, "whole_band_gap_of_the_insulating_spin_eV": 3.46, "with_spin_orbit": {"sizes_of_spin_moments_μB": {"Eu": 6.4}, "net_spin_moment_μB_per_formula_unit": 6.96}, "without_it_on_the_same_k_points": {"sizes_of_spin_moments_μB": {"Eu": 6.45}, "net_spin_moment_μB_per_formula_unit": 7.0}, "list_of_orders": [{"order": "parallel spins", "energy_meV_per_magnetic_atom": 0}, {"order": "spins opposed in 1/3 of the Eu–Eu pairs at 6.11 Å", "energy_meV_per_magnetic_atom": 10.4}, {"order": "spins opposed in 2/3 of the Eu–Eu pairs at 6.11 Å", "energy_meV_per_magnetic_atom": 13.6}, {"order": "spins opposed in half of the Eu–Eu pairs at 6.11 Å", "energy_meV_per_magnetic_atom": 18.0}]}, "structure": {"cell": {"a": 8.634}, "sites": [["Ra", "8c", 0.25, 0.25, 0.25], ["Eu", "4a", 0, 0, 0], ["W", "4b", 0.5, 0.5, 0.5], ["O", "24e", 0.275, 0, 0]], "relaxed_in": "r²SCAN", "starting_structure": "a guess, made by putting other elements into another crystal's structure, with its cell estimated from like compounds, by learned potentials and a fit to DFT's volumes"}, "ground_state": {"method": "r²SCAN", "program": "dft", "energy_above_hull_meV_per_atom": 0}, "notes_on_the_results": {"notes": ["By their coarse meshes of k-points, the list's energies can be several meV off.", "The crystal's relaxation began in space group C2/m with 10 atoms in the primitive cell, and ended within 0.03 Å of the higher symmetry of space group Fm-3m.", "This is the lowest state found from four collinear starts. The list's distances and energies, per Eu, are from rougher runs with fewer k-points, on the structure relaxed from parallel spins. With the two compared states relaxed and with the full k-points, the best other state of short period (spins opposed in 2/3 of the pairs at 6.11 Å) lies 13.4 meV per Eu higher. An order that turns over less often, as with two layers up and two down, or unevenly, as with one spin in four, lies closer to parallel spins, at +10.4 meV per Eu with the full k-points, but isn't counted as the best other state.", "It is a half-metal, with its gap in the minority spin. r²SCAN puts europium's filled 4f states too high, which often closes a gap, and then makes its magnetic order and spin polarisation unreliable. In that functional the crystal's electrons nearly fill whole bands, so the real one may well be a semiconductor.", "Spin–orbit coupling takes the ground state's density of states at the Fermi level from 0.22 to 0.14 per eV per atom."]}}